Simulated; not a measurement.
{"series": "Thermal ALD on Ni(111) with HCHO", "what_changes": "the metal's precursor", "about": "These values are gathered from the members' own records, and the series may have further members that aren't given here. A pair of members is compared in the methods that have both. The methods disagree on it if two put it in opposite orders, each by more than any stated margin, and it's otherwise too close to tell if one is within that margin. Signs are counted likewise. A percentage is null where the mean size is within the margin. Agreement between methods doesn't show that they're right.", "quantities": [{"quantity": "the lowest temperature at which the film grows, limited or not, in K", "methods_and_checks": ["Our own mean-field simulations of thermal ALD on one face of the film, every 25 °C from 50 to 650 °C, with rate constants from plane-wave DFT: rev-vdW-DF2's structures and vibrations, and each functional's single points. Doses are 10 Pa of the precursor for 2 s and 100 Pa of each co-reactant for 10 s. optB88-vdW is close kin to rev-vdW-DF2, and RPBE has no dispersion, which can give a molecule a false barrier to landing. The model has only the film's own surface and buries free carbon only where a quantity says so, so it can miss the decomposition that ends a real window. It assumes that by-products never return, so that an uphill cycle can run, that a dose of Si or B limits itself, and that just one layer of a compound film can react in a cycle, and mixes freely. It also assumes that H and a co-reactant's own species don't crowd the precursor's, though in DFT's layers they do. Many windows rest on that, so a note gives rev-vdW-DF2's value with shared crowding where it differs. Each cycle has its own list of steps, whose choice can change a carbon-bearing precursor's growth hundreds of times, and decide whether there is any. A full layer can jam, since a step's products need their whole size in it, which can give a false lack of growth. Growth counts as the film's where it's near its composition, the precursor doesn't go on depositing with its residues, and no one foreign solid stays favoured, with over one atom a nm² of its foreign elements on the face, through all the doses (in unlimited growth, the precursor's) of the last cycle, or of most of the last ones where they swing. One usually is after some dose, so a real film may be impure. Growth doesn't count as self-limited where a longer dose of the precursor, or of a co-reactant with Al or Zn, was found to raise the deposit steeply, to several layers. All four functionals put every checked deposition from a halide, a carbonyl or RuO4 too far uphill, by about half of its enthalpy's mean size, so a lack of growth, or etching, may be false even where they agree. This model missed our pass mark against published processes (70% of each outcome right, and temperatures within 50 K, better than guessing their median and 75% in order). So did an earlier version, whose cases guided its changes. It ran at its own doses, on flat faces, and is fitted to no case, but wasn't built blind to any. Growth counted, self-limited or not, at any temperature that the paper tried, unless one foreign solid stayed favoured. The figures are rev-vdW-DF2's. Its new cases are too few for a pass. Of 6 processes that grew the metal, it grew it in 3, but all of those are just old cases with one more dose. In 6 that grew an oxide or a nitride, it grew no metal, but nothing else either. For 7 precursors, its temperatures of decomposition were a mean 219 K from the published ones (42% of the absolute temperature; +162 K with its sign), or 120 K (23%; +40 K) if their carbon can become graphite, against 85 K for guessing their median. Many of the published ones are only upper bounds, and one is disputed. On the old cases, which are no test of the changes, it grew the metal in 19 of the 24 that did (RPBE in 4, and rev-vdW-DF2 in 2 if every adsorbate crowds every other), and wrongly in 3 of the 11 that didn't. It was off by 78 K (16%; +58 K) in 18 lowest reported temperatures of growth, against 47 K for guessing, and by 267 K (50%; +255 K) in 8 of decomposition, or 126 K (24%; +37 K) with graphite, against 86 K. Temperatures outside 50 to 650 °C count as those ends, and without graphite 9 of the 15 precursors didn't decompose below 650 °C. Most of the processes that grew the metal burn the ligands of Ru, Rh or Ir, and none confirms the model's growth from a chloride, or of a silicide or an aluminide. The model also missed our pass mark on published processes for Co, Cu, Ni, Pt, W and four nitrides, with no silicide or aluminide among them. They were listed beforehand, but the model was then changed after runs on closely related cycles, and a few weren't calculated. In rev-vdW-DF2 it grew the metal in 13 of 15 that did (7 if every adsorbate crowds every other, and 4 in RPBE), though two of those were only a Cu precursor's own decomposition. The count stayed at 13 until more of nitrogen's steps were added, which made it 14, but that came after these results had been seen, so the gain is no test. It grew the metal in just 2 of 12 more that had been set aside as poorer tests. It grew a conducting nitride in 2 of 10 that did, and only from 450 °C. Of 28 that gave an oxide, another nitride or nothing, it wrongly grew the conductor in 11 (4 with that crowding), and nothing in 14. With O₂ or O₃ as the only co-reactant, all 12 processes of Co, Cu, Ni and W really gave oxides, but it gave the metal in 7. It was off by a mean 122 K (23% of the absolute temperature; +89 K with its sign) in 11 lowest reported temperatures of growth, most of all on the nitrides, against 79 K for guessing their median. In 11 temperatures of decomposition, many only bounds and none on Cu or Ni, it was off by 264 K (51%; +264 K), or 135 K (26%; +84 K) with graphite, against 66 K. Those figures count as 650 °C the 2 that didn't grow below that, and the 7 that didn't decompose (1 with graphite)."], "members": [{"member": "Ni(CH2CHCH2)2", "note": "None up to 923 K in rev-vdW-DF2, r²SCAN+rVV10 and optB88-vdW. The cycles already deposit from 473 K in rev-vdW-DF2 (solid C), 523 K in r²SCAN+rVV10 (solid C) and 448 K in optB88-vdW (solid C), and only the favouring of that solid keeps this from counting. How much of it would form wasn't calculated. With no Hubbard U, rev-vdW-DF2 forms NiO from its elements with a static energy of -1.50 eV, 40% less in size than r²SCAN+rVV10's -2.51, so it may miss an oxide. The precursor's carbon has no sink in the model's main runs, so any that stays shuts the face, and limits the growth by assumption. A lack of deposition by the precursor alone, or a window's upper end, is therefore no sign that it's stable. In the other limit, if its carbon can also become graphite with no barrier, which may be too easy, the precursor alone first goes on depositing at 150 °C in rev-vdW-DF2. Only bare C atoms and chains become graphite, so any other fragments can jam the face, and delay that by over 100 K.", "RPBE": 873.0}, {"member": "Ni(CH2CHCH2)Cp", "note": "None up to 923 K in rev-vdW-DF2, r²SCAN+rVV10, optB88-vdW and RPBE. The cycles already deposit from 873 K in rev-vdW-DF2 (solid C), 473 K in r²SCAN+rVV10 (solid C) and 698 K in optB88-vdW (solid C), and only the favouring of that solid keeps this from counting. How much of it would form wasn't calculated. With no Hubbard U, rev-vdW-DF2 forms NiO from its elements with a static energy of -1.50 eV, 40% less in size than r²SCAN+rVV10's -2.51, so it may miss an oxide. The precursor's carbon has no sink in the model's main runs, so any that stays shuts the face, and limits the growth by assumption. A lack of deposition by the precursor alone, or a window's upper end, is therefore no sign that it's stable. In the other limit, if its carbon can also become graphite with no barrier, which may be too easy, the precursor alone first goes on depositing at 300 °C in rev-vdW-DF2. Only bare C atoms and chains become graphite, so any other fragments can jam the face, and delay that by over 100 K. "}, {"member": "Ni(CO)4", "note": "None up to 923 K in rev-vdW-DF2, r²SCAN+rVV10 and optB88-vdW. The cycles already deposit from 348 K in rev-vdW-DF2 (solid C), 348 K in r²SCAN+rVV10 (solid C), 348 K in optB88-vdW (solid C) and 323 K in RPBE (solid C), and only the favouring of that solid keeps this from counting. How much of it would form wasn't calculated. With no Hubbard U, rev-vdW-DF2 forms NiO from its elements with a static energy of -1.50 eV, 40% less in size than r²SCAN+rVV10's -2.51, so it may miss an oxide. The precursor's carbon has no sink in the model's main runs, so any that stays shuts the face, and limits the growth by assumption. A lack of deposition by the precursor alone, or a window's upper end, is therefore no sign that it's stable. In the other limit, if its carbon can also become graphite with no barrier, which may be too easy, the precursor alone first goes on depositing at 75 °C in rev-vdW-DF2. Only bare C atoms and chains become graphite, so any other fragments can jam the face, and delay that by over 100 K.", "RPBE": 698.0}, {"member": "Ni(EtCp)2", "note": "None up to 923 K in rev-vdW-DF2, r²SCAN+rVV10, optB88-vdW and RPBE. The cycles already deposit from 498 K in r²SCAN+rVV10 (solid C), and only the favouring of that solid keeps this from counting. How much of it would form wasn't calculated. With no Hubbard U, rev-vdW-DF2 forms NiO from its elements with a static energy of -1.50 eV, 40% less in size than r²SCAN+rVV10's -2.51, so it may miss an oxide. The precursor's carbon has no sink in the model's main runs, so any that stays shuts the face, and limits the growth by assumption. A lack of deposition by the precursor alone, or a window's upper end, is therefore no sign that it's stable. In the other limit, if its carbon can also become graphite with no barrier, which may be too easy, the precursor alone first goes on depositing at 350 °C in rev-vdW-DF2. Only bare C atoms and chains become graphite, so any other fragments can jam the face, and delay that by over 100 K."}, {"member": "Ni(Me-amd)2", "note": "None up to 923 K in rev-vdW-DF2, r²SCAN+rVV10, optB88-vdW and RPBE. The cycles already deposit from 573 K in rev-vdW-DF2 (solid C), 648 K in r²SCAN+rVV10 (solid C) and 573 K in optB88-vdW (solid C), and only the favouring of that solid keeps this from counting. How much of it would form wasn't calculated. With no Hubbard U, rev-vdW-DF2 forms NiO from its elements with a static energy of -1.50 eV, 40% less in size than r²SCAN+rVV10's -2.51, so it may miss an oxide. The precursor's carbon has no sink in the model's main runs, so any that stays shuts the face, and limits the growth by assumption. A lack of deposition by the precursor alone, or a window's upper end, is therefore no sign that it's stable. In the other limit, if its carbon can also become graphite with no barrier, which may be too easy, the precursor alone first goes on depositing at 300 °C in rev-vdW-DF2. Only bare C atoms and chains become graphite, so any other fragments can jam the face, and delay that by over 100 K."}, {"member": "Ni(acac)2", "note": "None up to 923 K in rev-vdW-DF2, r²SCAN+rVV10, optB88-vdW and RPBE. The cycles already deposit from 523 K in rev-vdW-DF2 (solid C), 523 K in r²SCAN+rVV10 (solid C) and 498 K in optB88-vdW (solid C), and only the favouring of that solid keeps this from counting. How much of it would form wasn't calculated. With no Hubbard U, rev-vdW-DF2 forms NiO from its elements with a static energy of -1.50 eV, 40% less in size than r²SCAN+rVV10's -2.51, so it may miss an oxide. The precursor's carbon has no sink in the model's main runs, so any that stays shuts the face, and limits the growth by assumption. A lack of deposition by the precursor alone, or a window's upper end, is therefore no sign that it's stable. In the other limit, if its carbon can also become graphite with no barrier, which may be too easy, the precursor alone first goes on depositing at 225 °C in rev-vdW-DF2. Only bare C atoms and chains become graphite, so any other fragments can jam the face, and delay that by over 100 K."}, {"member": "Ni(dmap)2", "note": "None up to 923 K in rev-vdW-DF2, r²SCAN+rVV10, optB88-vdW and RPBE. The cycles already deposit from 473 K in rev-vdW-DF2 (solid C), 498 K in r²SCAN+rVV10 (solid C) and 423 K in optB88-vdW (solid C), and only the favouring of that solid keeps this from counting. How much of it would form wasn't calculated. With no Hubbard U, rev-vdW-DF2 forms NiO from its elements with a static energy of -1.50 eV, 40% less in size than r²SCAN+rVV10's -2.51, so it may miss an oxide. The precursor's carbon has no sink in the model's main runs, so any that stays shuts the face, and limits the growth by assumption. A lack of deposition by the precursor alone, or a window's upper end, is therefore no sign that it's stable. In the other limit, if its carbon can also become graphite with no barrier, which may be too easy, the precursor alone first goes on depositing at 150 °C in rev-vdW-DF2. Only bare C atoms and chains become graphite, so any other fragments can jam the face, and delay that by over 100 K."}, {"member": "Ni(iPr-dad)2", "note": "None up to 923 K in rev-vdW-DF2, r²SCAN+rVV10, optB88-vdW and RPBE. The cycles already deposit from 548 K in r²SCAN+rVV10 (solid C) and 823 K in optB88-vdW (solid C), and only the favouring of that solid keeps this from counting. How much of it would form wasn't calculated. With no Hubbard U, rev-vdW-DF2 forms NiO from its elements with a static energy of -1.50 eV, 40% less in size than r²SCAN+rVV10's -2.51, so it may miss an oxide. The precursor's carbon has no sink in the model's main runs, so any that stays shuts the face, and limits the growth by assumption. A lack of deposition by the precursor alone, or a window's upper end, is therefore no sign that it's stable. Only bare C atoms and chains become graphite, so any other fragments can jam the face, and delay that by over 100 K."}, {"member": "Ni(tmeda)Cl2", "note": "None up to 923 K in RPBE. With shared crowding, 548 K. The cycles already deposit from 573 K in RPBE (solid C), and only the favouring of that solid keeps this from counting. How much of it would form wasn't calculated. At 300 °C rev-vdW-DF2 favours solid C after HCHO, by 0.85 eV an atom. The model keeps such atoms on top, for another dose to remove, so a real film may be less pure, or that solid. With no Hubbard U, rev-vdW-DF2 forms NiO from its elements with a static energy of -1.50 eV, 40% less in size than r²SCAN+rVV10's -2.51, so it may miss an oxide. The precursor's carbon has no sink in the model's main runs, so any that stays shuts the face, and limits the growth by assumption. A lack of deposition by the precursor alone, or a window's upper end, is therefore no sign that it's stable. In the other limit, if its carbon can also become graphite with no barrier, which may be too easy, the precursor alone first goes on depositing at 500 °C in rev-vdW-DF2. Only bare C atoms and chains become graphite, so any other fragments can jam the face, and delay that by over 100 K. Each functional takes free Ni(tmeda)Cl2 at its own lowest spin, with 0 unpaired electrons in rev-vdW-DF2, but 2 in r²SCAN+rVV10 and 2 in RPBE. On the face they all began from rev-vdW-DF2's spin, so one that favours another may bind it too weakly, by up to several tenths of an eV.", "rev-vdW-DF2": 498.0, "r²SCAN+rVV10": 573.0, "optB88-vdW": 498.0}, {"member": "NiCl2", "note": "With shared crowding, 548 K. The cycles already deposit from 548 K in r²SCAN+rVV10 (solid NiCl2), and only the favouring of that solid keeps this from counting. How much of it would form wasn't calculated. At 300 °C rev-vdW-DF2 favours solid NiCl2 after NiCl2, by 0.05 eV an atom; and C after HCHO, by 0.75 eV an atom. The model keeps such atoms on top, for another dose to remove, so a real film may be less pure, or that solid. For this halide the functionals may err downhill. rev-vdW-DF2's enthalpy of NiCl2(g) → Ni(s) + Cl2(g) at 25 °C is 0.29 eV, 63% under CCSD(T)'s 0.78 (which uses the metal's measured sublimation), and optB88-vdW's is near it. So their growth, above all by the precursor alone, may be false or begin too cold. With no Hubbard U, rev-vdW-DF2 forms NiO from its elements with a static energy of -1.50 eV, 40% less in size than r²SCAN+rVV10's -2.51, so it may miss an oxide. In rev-vdW-DF2 NiCl2's dose is over 10,000 times its vapour pressure at 50 to 275 °C, so it would probably just condense there. The model doesn't let it, so any growth there may be false.", "rev-vdW-DF2": 473.0, "r²SCAN+rVV10": 573.0, "optB88-vdW": 498.0, "RPBE": 523.0}, {"member": "NiCp(NO)", "note": "None up to 923 K in rev-vdW-DF2, r²SCAN+rVV10 and optB88-vdW. The cycles already deposit from 673 K in rev-vdW-DF2 (solid C), 423 K in r²SCAN+rVV10 (solid C), 673 K in optB88-vdW (solid C) and 598 K in RPBE (solid C), and only the favouring of that solid keeps this from counting. How much of it would form wasn't calculated. With no Hubbard U, rev-vdW-DF2 forms NiO from its elements with a static energy of -1.50 eV, 40% less in size than r²SCAN+rVV10's -2.51, so it may miss an oxide. The precursor's carbon has no sink in the model's main runs, so any that stays shuts the face, and limits the growth by assumption. A lack of deposition by the precursor alone, or a window's upper end, is therefore no sign that it's stable. In the other limit, if its carbon can also become graphite with no barrier, which may be too easy, the precursor alone first goes on depositing at 300 °C in rev-vdW-DF2. Only bare C atoms and chains become graphite, so any other fragments can jam the face, and delay that by over 100 K. ", "RPBE": 673.0}, {"member": "NiCp2", "note": "None up to 923 K in rev-vdW-DF2, r²SCAN+rVV10, optB88-vdW and RPBE. The cycles already deposit from 473 K in r²SCAN+rVV10 (solid C) and 923 K in optB88-vdW (solid C), and only the favouring of that solid keeps this from counting. How much of it would form wasn't calculated. With no Hubbard U, rev-vdW-DF2 forms NiO from its elements with a static energy of -1.50 eV, 40% less in size than r²SCAN+rVV10's -2.51, so it may miss an oxide. The precursor's carbon has no sink in the model's main runs, so any that stays shuts the face, and limits the growth by assumption. A lack of deposition by the precursor alone, or a window's upper end, is therefore no sign that it's stable. In the other limit, if its carbon can also become graphite with no barrier, which may be too easy, the precursor alone first goes on depositing at 275 °C in rev-vdW-DF2. Only bare C atoms and chains become graphite, so any other fragments can jam the face, and delay that by over 100 K."}], "agreement": {"margin": 25.0, "all methods but RPBE": {"on_each_member's_sign": {"agree": 2, "disagree": 0}, "on_each_pair's_order": {"agree": 0, "disagree": 0, "too_close_to_tell": 1}}, "all methods": {"on_each_member's_sign": {"agree": 2, "disagree": 0}, "on_each_pair's_order": {"agree": 0, "disagree": 0, "too_close_to_tell": 1}}, "r²SCAN+rVV10 against rev-vdW-DF2": {"on_each_member's_sign": {"agree": 2, "disagree": 0}, "on_each_pair's_order": {"agree": 0, "disagree": 0, "too_close_to_tell": 1}, "mean_difference": 87.5, "mean_absolute_difference_as_percent_of_the_mean_size": 18.0, "mean_absolute_difference_in_changes_between_members_as_percent_of_their_mean_size": null}, "optB88-vdW against rev-vdW-DF2": {"on_each_member's_sign": {"agree": 2, "disagree": 0}, "on_each_pair's_order": {"agree": 0, "disagree": 0, "too_close_to_tell": 1}, "mean_difference": 12.5, "mean_absolute_difference_as_percent_of_the_mean_size": 2.6, "mean_absolute_difference_in_changes_between_members_as_percent_of_their_mean_size": null}}}, {"quantity": "the lowest temperature at which the precursor by itself goes on depositing its metal, or a carbide, nitride, oxide or phosphide of it, in K", "methods_and_checks": ["Our own mean-field simulations of thermal ALD on one face of the film, every 25 °C from 50 to 650 °C, with rate constants from plane-wave DFT: rev-vdW-DF2's structures and vibrations, and each functional's single points. Doses are 10 Pa of the precursor for 2 s and 100 Pa of each co-reactant for 10 s. optB88-vdW is close kin to rev-vdW-DF2, and RPBE has no dispersion, which can give a molecule a false barrier to landing. The model has only the film's own surface and buries free carbon only where a quantity says so, so it can miss the decomposition that ends a real window. It assumes that by-products never return, so that an uphill cycle can run, that a dose of Si or B limits itself, and that just one layer of a compound film can react in a cycle, and mixes freely. It also assumes that H and a co-reactant's own species don't crowd the precursor's, though in DFT's layers they do. Many windows rest on that, so a note gives rev-vdW-DF2's value with shared crowding where it differs. Each cycle has its own list of steps, whose choice can change a carbon-bearing precursor's growth hundreds of times, and decide whether there is any. A full layer can jam, since a step's products need their whole size in it, which can give a false lack of growth. Growth counts as the film's where it's near its composition, the precursor doesn't go on depositing with its residues, and no one foreign solid stays favoured, with over one atom a nm² of its foreign elements on the face, through all the doses (in unlimited growth, the precursor's) of the last cycle, or of most of the last ones where they swing. One usually is after some dose, so a real film may be impure. Growth doesn't count as self-limited where a longer dose of the precursor, or of a co-reactant with Al or Zn, was found to raise the deposit steeply, to several layers. All four functionals put every checked deposition from a halide, a carbonyl or RuO4 too far uphill, by about half of its enthalpy's mean size, so a lack of growth, or etching, may be false even where they agree. This model missed our pass mark against published processes (70% of each outcome right, and temperatures within 50 K, better than guessing their median and 75% in order). So did an earlier version, whose cases guided its changes. It ran at its own doses, on flat faces, and is fitted to no case, but wasn't built blind to any. Growth counted, self-limited or not, at any temperature that the paper tried, unless one foreign solid stayed favoured. The figures are rev-vdW-DF2's. Its new cases are too few for a pass. Of 6 processes that grew the metal, it grew it in 3, but all of those are just old cases with one more dose. In 6 that grew an oxide or a nitride, it grew no metal, but nothing else either. For 7 precursors, its temperatures of decomposition were a mean 219 K from the published ones (42% of the absolute temperature; +162 K with its sign), or 120 K (23%; +40 K) if their carbon can become graphite, against 85 K for guessing their median. Many of the published ones are only upper bounds, and one is disputed. On the old cases, which are no test of the changes, it grew the metal in 19 of the 24 that did (RPBE in 4, and rev-vdW-DF2 in 2 if every adsorbate crowds every other), and wrongly in 3 of the 11 that didn't. It was off by 78 K (16%; +58 K) in 18 lowest reported temperatures of growth, against 47 K for guessing, and by 267 K (50%; +255 K) in 8 of decomposition, or 126 K (24%; +37 K) with graphite, against 86 K. Temperatures outside 50 to 650 °C count as those ends, and without graphite 9 of the 15 precursors didn't decompose below 650 °C. Most of the processes that grew the metal burn the ligands of Ru, Rh or Ir, and none confirms the model's growth from a chloride, or of a silicide or an aluminide. The model also missed our pass mark on published processes for Co, Cu, Ni, Pt, W and four nitrides, with no silicide or aluminide among them. They were listed beforehand, but the model was then changed after runs on closely related cycles, and a few weren't calculated. In rev-vdW-DF2 it grew the metal in 13 of 15 that did (7 if every adsorbate crowds every other, and 4 in RPBE), though two of those were only a Cu precursor's own decomposition. The count stayed at 13 until more of nitrogen's steps were added, which made it 14, but that came after these results had been seen, so the gain is no test. It grew the metal in just 2 of 12 more that had been set aside as poorer tests. It grew a conducting nitride in 2 of 10 that did, and only from 450 °C. Of 28 that gave an oxide, another nitride or nothing, it wrongly grew the conductor in 11 (4 with that crowding), and nothing in 14. With O₂ or O₃ as the only co-reactant, all 12 processes of Co, Cu, Ni and W really gave oxides, but it gave the metal in 7. It was off by a mean 122 K (23% of the absolute temperature; +89 K with its sign) in 11 lowest reported temperatures of growth, most of all on the nitrides, against 79 K for guessing their median. In 11 temperatures of decomposition, many only bounds and none on Cu or Ni, it was off by 264 K (51%; +264 K), or 135 K (26%; +84 K) with graphite, against 66 K. Those figures count as 650 °C the 2 that didn't grow below that, and the 7 that didn't decompose (1 with graphite)."], "members": [{"member": "Ni(CH2CHCH2)2", "note": "No temperature can be given in RPBE. With shared crowding, 473 K. The precursor's carbon has no sink in the model's main runs, so any that stays shuts the face, and limits the growth by assumption. A lack of deposition by the precursor alone, or a window's upper end, is therefore no sign that it's stable. In the other limit, if its carbon can also become graphite with no barrier, which may be too easy, the precursor alone first goes on depositing at 150 °C in rev-vdW-DF2. Only bare C atoms and chains become graphite, so any other fragments can jam the face, and delay that by over 100 K.", "rev-vdW-DF2": 498.0, "r²SCAN+rVV10": 573.0, "optB88-vdW": 473.0}, {"member": "Ni(CH2CHCH2)Cp", "note": "No temperature can be given in RPBE. With shared crowding, 798 K. The precursor's carbon has no sink in the model's main runs, so any that stays shuts the face, and limits the growth by assumption. A lack of deposition by the precursor alone, or a window's upper end, is therefore no sign that it's stable. In the other limit, if its carbon can also become graphite with no barrier, which may be too easy, the precursor alone first goes on depositing at 300 °C in rev-vdW-DF2. Only bare C atoms and chains become graphite, so any other fragments can jam the face, and delay that by over 100 K.", "rev-vdW-DF2": 823.0, "r²SCAN+rVV10": 873.0, "optB88-vdW": 798.0}, {"member": "Ni(CO)4", "note": "Perhaps lower in RPBE. With no Hubbard U, rev-vdW-DF2 forms NiO from its elements with a static energy of -1.50 eV, 40% less in size than r²SCAN+rVV10's -2.51, so it may miss an oxide. The precursor's carbon has no sink in the model's main runs, so any that stays shuts the face, and limits the growth by assumption. A lack of deposition by the precursor alone, or a window's upper end, is therefore no sign that it's stable. In the other limit, if its carbon can also become graphite with no barrier, which may be too easy, the precursor alone first goes on depositing at 75 °C in rev-vdW-DF2. Only bare C atoms and chains become graphite, so any other fragments can jam the face, and delay that by over 100 K.", "rev-vdW-DF2": 348.0, "r²SCAN+rVV10": 348.0, "optB88-vdW": 348.0, "RPBE": 323.0}, {"member": "Ni(EtCp)2", "note": "No temperature can be given in rev-vdW-DF2, r²SCAN+rVV10, optB88-vdW and RPBE. The precursor's carbon has no sink in the model's main runs, so any that stays shuts the face, and limits the growth by assumption. A lack of deposition by the precursor alone, or a window's upper end, is therefore no sign that it's stable. In the other limit, if its carbon can also become graphite with no barrier, which may be too easy, the precursor alone first goes on depositing at 350 °C in rev-vdW-DF2. Only bare C atoms and chains become graphite, so any other fragments can jam the face, and delay that by over 100 K."}, {"member": "Ni(Me-amd)2", "note": "No temperature can be given in rev-vdW-DF2, r²SCAN+rVV10, optB88-vdW and RPBE. The precursor's carbon has no sink in the model's main runs, so any that stays shuts the face, and limits the growth by assumption. A lack of deposition by the precursor alone, or a window's upper end, is therefore no sign that it's stable. In the other limit, if its carbon can also become graphite with no barrier, which may be too easy, the precursor alone first goes on depositing at 300 °C in rev-vdW-DF2. Only bare C atoms and chains become graphite, so any other fragments can jam the face, and delay that by over 100 K."}, {"member": "Ni(acac)2", "note": "No temperature can be given in rev-vdW-DF2, r²SCAN+rVV10, optB88-vdW and RPBE. With no Hubbard U, rev-vdW-DF2 forms NiO from its elements with a static energy of -1.50 eV, 40% less in size than r²SCAN+rVV10's -2.51, so it may miss an oxide. The precursor's carbon has no sink in the model's main runs, so any that stays shuts the face, and limits the growth by assumption. A lack of deposition by the precursor alone, or a window's upper end, is therefore no sign that it's stable. In the other limit, if its carbon can also become graphite with no barrier, which may be too easy, the precursor alone first goes on depositing at 225 °C in rev-vdW-DF2. Only bare C atoms and chains become graphite, so any other fragments can jam the face, and delay that by over 100 K."}, {"member": "Ni(dmap)2", "note": "No temperature can be given in r²SCAN+rVV10 and RPBE. With shared crowding, 473 K. With no Hubbard U, rev-vdW-DF2 forms NiO from its elements with a static energy of -1.50 eV, 40% less in size than r²SCAN+rVV10's -2.51, so it may miss an oxide. The precursor's carbon has no sink in the model's main runs, so any that stays shuts the face, and limits the growth by assumption. A lack of deposition by the precursor alone, or a window's upper end, is therefore no sign that it's stable. In the other limit, if its carbon can also become graphite with no barrier, which may be too easy, the precursor alone first goes on depositing at 150 °C in rev-vdW-DF2. Only bare C atoms and chains become graphite, so any other fragments can jam the face, and delay that by over 100 K.", "rev-vdW-DF2": 448.0, "optB88-vdW": 448.0}, {"member": "Ni(iPr-dad)2", "note": "No temperature can be given in rev-vdW-DF2, r²SCAN+rVV10, optB88-vdW and RPBE. The precursor's carbon has no sink in the model's main runs, so any that stays shuts the face, and limits the growth by assumption. A lack of deposition by the precursor alone, or a window's upper end, is therefore no sign that it's stable. Only bare C atoms and chains become graphite, so any other fragments can jam the face, and delay that by over 100 K."}, {"member": "Ni(tmeda)Cl2", "note": "No temperature can be given in r²SCAN+rVV10. With shared crowding, 798 K. The precursor's carbon has no sink in the model's main runs, so any that stays shuts the face, and limits the growth by assumption. A lack of deposition by the precursor alone, or a window's upper end, is therefore no sign that it's stable. In the other limit, if its carbon can also become graphite with no barrier, which may be too easy, the precursor alone first goes on depositing at 500 °C in rev-vdW-DF2. Only bare C atoms and chains become graphite, so any other fragments can jam the face, and delay that by over 100 K. Each functional takes free Ni(tmeda)Cl2 at its own lowest spin, with 0 unpaired electrons in rev-vdW-DF2, but 2 in r²SCAN+rVV10 and 2 in RPBE. On the face they all began from rev-vdW-DF2's spin, so one that favours another may bind it too weakly, by up to several tenths of an eV.", "rev-vdW-DF2": 773.0, "optB88-vdW": 823.0, "RPBE": 623.0}, {"member": "NiCl2", "note": "For this halide the functionals may err downhill. rev-vdW-DF2's enthalpy of NiCl2(g) → Ni(s) + Cl2(g) at 25 °C is 0.29 eV, 63% under CCSD(T)'s 0.78 (which uses the metal's measured sublimation), and optB88-vdW's is near it. So their growth, above all by the precursor alone, may be false or begin too cold. In rev-vdW-DF2 NiCl2's dose is over 10,000 times its vapour pressure at 50 to 275 °C, so it would probably just condense there. The model doesn't let it, so any growth there may be false.", "rev-vdW-DF2": 598.0, "r²SCAN+rVV10": 923.0, "optB88-vdW": 623.0, "RPBE": 923.0}, {"member": "NiCp(NO)", "note": "With shared crowding, 823 K. With no Hubbard U, rev-vdW-DF2 forms NiO from its elements with a static energy of -1.50 eV, 40% less in size than r²SCAN+rVV10's -2.51, so it may miss an oxide. The precursor's carbon has no sink in the model's main runs, so any that stays shuts the face, and limits the growth by assumption. A lack of deposition by the precursor alone, or a window's upper end, is therefore no sign that it's stable. In the other limit, if its carbon can also become graphite with no barrier, which may be too easy, the precursor alone first goes on depositing at 300 °C in rev-vdW-DF2. Only bare C atoms and chains become graphite, so any other fragments can jam the face, and delay that by over 100 K.", "rev-vdW-DF2": 798.0, "r²SCAN+rVV10": 773.0, "optB88-vdW": 798.0, "RPBE": 673.0}, {"member": "NiCp2", "note": "No temperature can be given in rev-vdW-DF2, r²SCAN+rVV10, optB88-vdW and RPBE. The precursor's carbon has no sink in the model's main runs, so any that stays shuts the face, and limits the growth by assumption. A lack of deposition by the precursor alone, or a window's upper end, is therefore no sign that it's stable. In the other limit, if its carbon can also become graphite with no barrier, which may be too easy, the precursor alone first goes on depositing at 275 °C in rev-vdW-DF2. Only bare C atoms and chains become graphite, so any other fragments can jam the face, and delay that by over 100 K."}], "agreement": {"margin": 25.0, "all methods but RPBE": {"on_each_member's_sign": {"agree": 7, "disagree": 0}, "on_each_pair's_order": {"agree": 15, "disagree": 2, "too_close_to_tell": 4}}, "all methods": {"on_each_member's_sign": {"agree": 7, "disagree": 0}, "on_each_pair's_order": {"agree": 14, "disagree": 3, "too_close_to_tell": 4}}, "optB88-vdW against rev-vdW-DF2": {"on_each_member's_sign": {"agree": 7, "disagree": 0}, "on_each_pair's_order": {"agree": 17, "disagree": 0, "too_close_to_tell": 4}, "mean_difference": 3.57, "mean_absolute_difference_as_percent_of_the_mean_size": 2.9, "mean_absolute_difference_in_changes_between_members_as_percent_of_their_mean_size": 13.5}, "r²SCAN+rVV10 against rev-vdW-DF2": {"on_each_member's_sign": {"agree": 5, "disagree": 0}, "on_each_pair's_order": {"agree": 7, "disagree": 2, "too_close_to_tell": 1}, "mean_difference": 85.0, "mean_absolute_difference_as_percent_of_the_mean_size": 15.5, "mean_absolute_difference_in_changes_between_members_as_percent_of_their_mean_size": 62.0}, "RPBE against rev-vdW-DF2": {"on_each_member's_sign": {"agree": 4, "disagree": 0}, "on_each_pair's_order": {"agree": 3, "disagree": 2, "too_close_to_tell": 1}, "mean_difference": 6.25, "mean_absolute_difference_as_percent_of_the_mean_size": 24.8, "mean_absolute_difference_in_changes_between_members_as_percent_of_their_mean_size": 100.0}}}, {"quantity": "the lowest temperature at which one dose of the precursor by itself leaves a C atom a nm² in broken ligands, in K", "methods_and_checks": ["Our own mean-field simulations of thermal ALD on one face of the film, every 25 °C from 50 to 650 °C, with rate constants from plane-wave DFT: rev-vdW-DF2's structures and vibrations, and each functional's single points. Doses are 10 Pa of the precursor for 2 s and 100 Pa of each co-reactant for 10 s. optB88-vdW is close kin to rev-vdW-DF2, and RPBE has no dispersion, which can give a molecule a false barrier to landing. The model has only the film's own surface and buries free carbon only where a quantity says so, so it can miss the decomposition that ends a real window. It assumes that by-products never return, so that an uphill cycle can run, that a dose of Si or B limits itself, and that just one layer of a compound film can react in a cycle, and mixes freely. It also assumes that H and a co-reactant's own species don't crowd the precursor's, though in DFT's layers they do. Many windows rest on that, so a note gives rev-vdW-DF2's value with shared crowding where it differs. Each cycle has its own list of steps, whose choice can change a carbon-bearing precursor's growth hundreds of times, and decide whether there is any. A full layer can jam, since a step's products need their whole size in it, which can give a false lack of growth. Growth counts as the film's where it's near its composition, the precursor doesn't go on depositing with its residues, and no one foreign solid stays favoured, with over one atom a nm² of its foreign elements on the face, through all the doses (in unlimited growth, the precursor's) of the last cycle, or of most of the last ones where they swing. One usually is after some dose, so a real film may be impure. Growth doesn't count as self-limited where a longer dose of the precursor, or of a co-reactant with Al or Zn, was found to raise the deposit steeply, to several layers. All four functionals put every checked deposition from a halide, a carbonyl or RuO4 too far uphill, by about half of its enthalpy's mean size, so a lack of growth, or etching, may be false even where they agree. This model missed our pass mark against published processes (70% of each outcome right, and temperatures within 50 K, better than guessing their median and 75% in order). So did an earlier version, whose cases guided its changes. It ran at its own doses, on flat faces, and is fitted to no case, but wasn't built blind to any. Growth counted, self-limited or not, at any temperature that the paper tried, unless one foreign solid stayed favoured. The figures are rev-vdW-DF2's. Its new cases are too few for a pass. Of 6 processes that grew the metal, it grew it in 3, but all of those are just old cases with one more dose. In 6 that grew an oxide or a nitride, it grew no metal, but nothing else either. For 7 precursors, its temperatures of decomposition were a mean 219 K from the published ones (42% of the absolute temperature; +162 K with its sign), or 120 K (23%; +40 K) if their carbon can become graphite, against 85 K for guessing their median. Many of the published ones are only upper bounds, and one is disputed. On the old cases, which are no test of the changes, it grew the metal in 19 of the 24 that did (RPBE in 4, and rev-vdW-DF2 in 2 if every adsorbate crowds every other), and wrongly in 3 of the 11 that didn't. It was off by 78 K (16%; +58 K) in 18 lowest reported temperatures of growth, against 47 K for guessing, and by 267 K (50%; +255 K) in 8 of decomposition, or 126 K (24%; +37 K) with graphite, against 86 K. Temperatures outside 50 to 650 °C count as those ends, and without graphite 9 of the 15 precursors didn't decompose below 650 °C. Most of the processes that grew the metal burn the ligands of Ru, Rh or Ir, and none confirms the model's growth from a chloride, or of a silicide or an aluminide. The model also missed our pass mark on published processes for Co, Cu, Ni, Pt, W and four nitrides, with no silicide or aluminide among them. They were listed beforehand, but the model was then changed after runs on closely related cycles, and a few weren't calculated. In rev-vdW-DF2 it grew the metal in 13 of 15 that did (7 if every adsorbate crowds every other, and 4 in RPBE), though two of those were only a Cu precursor's own decomposition. The count stayed at 13 until more of nitrogen's steps were added, which made it 14, but that came after these results had been seen, so the gain is no test. It grew the metal in just 2 of 12 more that had been set aside as poorer tests. It grew a conducting nitride in 2 of 10 that did, and only from 450 °C. Of 28 that gave an oxide, another nitride or nothing, it wrongly grew the conductor in 11 (4 with that crowding), and nothing in 14. With O₂ or O₃ as the only co-reactant, all 12 processes of Co, Cu, Ni and W really gave oxides, but it gave the metal in 7. It was off by a mean 122 K (23% of the absolute temperature; +89 K with its sign) in 11 lowest reported temperatures of growth, most of all on the nitrides, against 79 K for guessing their median. In 11 temperatures of decomposition, many only bounds and none on Cu or Ni, it was off by 264 K (51%; +264 K), or 135 K (26%; +84 K) with graphite, against 66 K. Those figures count as 650 °C the 2 that didn't grow below that, and the 7 that didn't decompose (1 with graphite)."], "members": [{"member": "Ni(CH2CHCH2)2", "note": "Perhaps lower in rev-vdW-DF2, r²SCAN+rVV10 and optB88-vdW. The precursor's carbon has no sink in the model's main runs, so any that stays shuts the face, and limits the growth by assumption. A lack of deposition by the precursor alone, or a window's upper end, is therefore no sign that it's stable. In the other limit, if its carbon can also become graphite with no barrier, which may be too easy, the precursor alone first goes on depositing at 150 °C in rev-vdW-DF2. Only bare C atoms and chains become graphite, so any other fragments can jam the face, and delay that by over 100 K.", "rev-vdW-DF2": 323.0, "r²SCAN+rVV10": 323.0, "optB88-vdW": 323.0, "RPBE": 923.0}, {"member": "Ni(CH2CHCH2)Cp", "note": "None up to 923 K in RPBE. Perhaps lower in rev-vdW-DF2, r²SCAN+rVV10 and optB88-vdW. The precursor's carbon has no sink in the model's main runs, so any that stays shuts the face, and limits the growth by assumption. A lack of deposition by the precursor alone, or a window's upper end, is therefore no sign that it's stable. In the other limit, if its carbon can also become graphite with no barrier, which may be too easy, the precursor alone first goes on depositing at 300 °C in rev-vdW-DF2. Only bare C atoms and chains become graphite, so any other fragments can jam the face, and delay that by over 100 K.", "rev-vdW-DF2": 323.0, "r²SCAN+rVV10": 323.0, "optB88-vdW": 323.0}, {"member": "Ni(CO)4", "note": "None up to 923 K in rev-vdW-DF2, r²SCAN+rVV10, optB88-vdW and RPBE. With no Hubbard U, rev-vdW-DF2 forms NiO from its elements with a static energy of -1.50 eV, 40% less in size than r²SCAN+rVV10's -2.51, so it may miss an oxide. The precursor's carbon has no sink in the model's main runs, so any that stays shuts the face, and limits the growth by assumption. A lack of deposition by the precursor alone, or a window's upper end, is therefore no sign that it's stable. In the other limit, if its carbon can also become graphite with no barrier, which may be too easy, the precursor alone first goes on depositing at 75 °C in rev-vdW-DF2. Only bare C atoms and chains become graphite, so any other fragments can jam the face, and delay that by over 100 K."}, {"member": "Ni(EtCp)2", "note": "None up to 923 K in RPBE. Perhaps lower in rev-vdW-DF2, r²SCAN+rVV10 and optB88-vdW. The precursor's carbon has no sink in the model's main runs, so any that stays shuts the face, and limits the growth by assumption. A lack of deposition by the precursor alone, or a window's upper end, is therefore no sign that it's stable. In the other limit, if its carbon can also become graphite with no barrier, which may be too easy, the precursor alone first goes on depositing at 350 °C in rev-vdW-DF2. Only bare C atoms and chains become graphite, so any other fragments can jam the face, and delay that by over 100 K.", "rev-vdW-DF2": 323.0, "r²SCAN+rVV10": 323.0, "optB88-vdW": 323.0}, {"member": "Ni(Me-amd)2", "note": "None up to 923 K in RPBE. Perhaps lower in rev-vdW-DF2, r²SCAN+rVV10 and optB88-vdW. The precursor's carbon has no sink in the model's main runs, so any that stays shuts the face, and limits the growth by assumption. A lack of deposition by the precursor alone, or a window's upper end, is therefore no sign that it's stable. In the other limit, if its carbon can also become graphite with no barrier, which may be too easy, the precursor alone first goes on depositing at 300 °C in rev-vdW-DF2. Only bare C atoms and chains become graphite, so any other fragments can jam the face, and delay that by over 100 K.", "rev-vdW-DF2": 323.0, "r²SCAN+rVV10": 323.0, "optB88-vdW": 323.0}, {"member": "Ni(acac)2", "note": "None up to 923 K in RPBE. Perhaps lower in rev-vdW-DF2, r²SCAN+rVV10 and optB88-vdW. With no Hubbard U, rev-vdW-DF2 forms NiO from its elements with a static energy of -1.50 eV, 40% less in size than r²SCAN+rVV10's -2.51, so it may miss an oxide. The precursor's carbon has no sink in the model's main runs, so any that stays shuts the face, and limits the growth by assumption. A lack of deposition by the precursor alone, or a window's upper end, is therefore no sign that it's stable. In the other limit, if its carbon can also become graphite with no barrier, which may be too easy, the precursor alone first goes on depositing at 225 °C in rev-vdW-DF2. Only bare C atoms and chains become graphite, so any other fragments can jam the face, and delay that by over 100 K.", "rev-vdW-DF2": 323.0, "r²SCAN+rVV10": 323.0, "optB88-vdW": 323.0}, {"member": "Ni(dmap)2", "note": "None up to 923 K in RPBE. Perhaps lower in rev-vdW-DF2, r²SCAN+rVV10 and optB88-vdW. With no Hubbard U, rev-vdW-DF2 forms NiO from its elements with a static energy of -1.50 eV, 40% less in size than r²SCAN+rVV10's -2.51, so it may miss an oxide. The precursor's carbon has no sink in the model's main runs, so any that stays shuts the face, and limits the growth by assumption. A lack of deposition by the precursor alone, or a window's upper end, is therefore no sign that it's stable. In the other limit, if its carbon can also become graphite with no barrier, which may be too easy, the precursor alone first goes on depositing at 150 °C in rev-vdW-DF2. Only bare C atoms and chains become graphite, so any other fragments can jam the face, and delay that by over 100 K.", "rev-vdW-DF2": 323.0, "r²SCAN+rVV10": 323.0, "optB88-vdW": 323.0}, {"member": "Ni(iPr-dad)2", "note": "None up to 923 K in RPBE. Perhaps lower in rev-vdW-DF2, r²SCAN+rVV10 and optB88-vdW. The precursor's carbon has no sink in the model's main runs, so any that stays shuts the face, and limits the growth by assumption. A lack of deposition by the precursor alone, or a window's upper end, is therefore no sign that it's stable. Only bare C atoms and chains become graphite, so any other fragments can jam the face, and delay that by over 100 K.", "rev-vdW-DF2": 323.0, "r²SCAN+rVV10": 323.0, "optB88-vdW": 323.0}, {"member": "Ni(tmeda)Cl2", "note": "With shared crowding, 723 K. The precursor's carbon has no sink in the model's main runs, so any that stays shuts the face, and limits the growth by assumption. A lack of deposition by the precursor alone, or a window's upper end, is therefore no sign that it's stable. In the other limit, if its carbon can also become graphite with no barrier, which may be too easy, the precursor alone first goes on depositing at 500 °C in rev-vdW-DF2. Only bare C atoms and chains become graphite, so any other fragments can jam the face, and delay that by over 100 K. Each functional takes free Ni(tmeda)Cl2 at its own lowest spin, with 0 unpaired electrons in rev-vdW-DF2, but 2 in r²SCAN+rVV10 and 2 in RPBE. On the face they all began from rev-vdW-DF2's spin, so one that favours another may bind it too weakly, by up to several tenths of an eV.", "rev-vdW-DF2": 698.0, "r²SCAN+rVV10": 773.0, "optB88-vdW": 748.0, "RPBE": 423.0}, {"member": "NiCp(NO)", "note": "Perhaps lower in rev-vdW-DF2, r²SCAN+rVV10 and optB88-vdW. With no Hubbard U, rev-vdW-DF2 forms NiO from its elements with a static energy of -1.50 eV, 40% less in size than r²SCAN+rVV10's -2.51, so it may miss an oxide. The precursor's carbon has no sink in the model's main runs, so any that stays shuts the face, and limits the growth by assumption. A lack of deposition by the precursor alone, or a window's upper end, is therefore no sign that it's stable. In the other limit, if its carbon can also become graphite with no barrier, which may be too easy, the precursor alone first goes on depositing at 300 °C in rev-vdW-DF2. Only bare C atoms and chains become graphite, so any other fragments can jam the face, and delay that by over 100 K.", "rev-vdW-DF2": 323.0, "r²SCAN+rVV10": 323.0, "optB88-vdW": 323.0, "RPBE": 448.0}, {"member": "NiCp2", "note": "None up to 923 K in RPBE. Perhaps lower in rev-vdW-DF2, r²SCAN+rVV10 and optB88-vdW. With shared crowding, 348 K. The precursor's carbon has no sink in the model's main runs, so any that stays shuts the face, and limits the growth by assumption. A lack of deposition by the precursor alone, or a window's upper end, is therefore no sign that it's stable. In the other limit, if its carbon can also become graphite with no barrier, which may be too easy, the precursor alone first goes on depositing at 275 °C in rev-vdW-DF2. Only bare C atoms and chains become graphite, so any other fragments can jam the face, and delay that by over 100 K.", "rev-vdW-DF2": 323.0, "r²SCAN+rVV10": 323.0, "optB88-vdW": 323.0}], "agreement": {"margin": 25.0, "all methods but RPBE": {"on_each_member's_sign": {"agree": 10, "disagree": 0}, "on_each_pair's_order": {"agree": 9, "disagree": 0, "too_close_to_tell": 36}}, "all methods": {"on_each_member's_sign": {"agree": 10, "disagree": 0}, "on_each_pair's_order": {"agree": 7, "disagree": 1, "too_close_to_tell": 37}}, "r²SCAN+rVV10 against rev-vdW-DF2": {"on_each_member's_sign": {"agree": 10, "disagree": 0}, "on_each_pair's_order": {"agree": 9, "disagree": 0, "too_close_to_tell": 36}, "mean_difference": 7.5, "mean_absolute_difference_as_percent_of_the_mean_size": 2.1, "mean_absolute_difference_in_changes_between_members_as_percent_of_their_mean_size": 20.0}, "optB88-vdW against rev-vdW-DF2": {"on_each_member's_sign": {"agree": 10, "disagree": 0}, "on_each_pair's_order": {"agree": 9, "disagree": 0, "too_close_to_tell": 36}, "mean_difference": 5.0, "mean_absolute_difference_as_percent_of_the_mean_size": 1.4, "mean_absolute_difference_in_changes_between_members_as_percent_of_their_mean_size": 13.3}, "RPBE against rev-vdW-DF2": {"on_each_member's_sign": {"agree": 3, "disagree": 0}, "on_each_pair's_order": {"agree": 0, "disagree": 1, "too_close_to_tell": 2}, "mean_difference": 150.0, "mean_absolute_difference_as_percent_of_the_mean_size": 74.4, "mean_absolute_difference_in_changes_between_members_as_percent_of_their_mean_size": 233.3}}}, {"quantity": "the lowest temperature at which the precursor by itself goes on depositing if its carbon can also become graphite with no barrier, in K", "methods_and_checks": ["Our own mean-field simulations of thermal ALD on one face of the film, every 25 °C from 50 to 650 °C, with rate constants from plane-wave DFT: rev-vdW-DF2's structures and vibrations, and each functional's single points. Doses are 10 Pa of the precursor for 2 s and 100 Pa of each co-reactant for 10 s. optB88-vdW is close kin to rev-vdW-DF2, and RPBE has no dispersion, which can give a molecule a false barrier to landing. The model has only the film's own surface and buries free carbon only where a quantity says so, so it can miss the decomposition that ends a real window. It assumes that by-products never return, so that an uphill cycle can run, that a dose of Si or B limits itself, and that just one layer of a compound film can react in a cycle, and mixes freely. It also assumes that H and a co-reactant's own species don't crowd the precursor's, though in DFT's layers they do. Many windows rest on that, so a note gives rev-vdW-DF2's value with shared crowding where it differs. Each cycle has its own list of steps, whose choice can change a carbon-bearing precursor's growth hundreds of times, and decide whether there is any. A full layer can jam, since a step's products need their whole size in it, which can give a false lack of growth. Growth counts as the film's where it's near its composition, the precursor doesn't go on depositing with its residues, and no one foreign solid stays favoured, with over one atom a nm² of its foreign elements on the face, through all the doses (in unlimited growth, the precursor's) of the last cycle, or of most of the last ones where they swing. One usually is after some dose, so a real film may be impure. Growth doesn't count as self-limited where a longer dose of the precursor, or of a co-reactant with Al or Zn, was found to raise the deposit steeply, to several layers. All four functionals put every checked deposition from a halide, a carbonyl or RuO4 too far uphill, by about half of its enthalpy's mean size, so a lack of growth, or etching, may be false even where they agree. This model missed our pass mark against published processes (70% of each outcome right, and temperatures within 50 K, better than guessing their median and 75% in order). So did an earlier version, whose cases guided its changes. It ran at its own doses, on flat faces, and is fitted to no case, but wasn't built blind to any. Growth counted, self-limited or not, at any temperature that the paper tried, unless one foreign solid stayed favoured. The figures are rev-vdW-DF2's. Its new cases are too few for a pass. Of 6 processes that grew the metal, it grew it in 3, but all of those are just old cases with one more dose. In 6 that grew an oxide or a nitride, it grew no metal, but nothing else either. For 7 precursors, its temperatures of decomposition were a mean 219 K from the published ones (42% of the absolute temperature; +162 K with its sign), or 120 K (23%; +40 K) if their carbon can become graphite, against 85 K for guessing their median. Many of the published ones are only upper bounds, and one is disputed. On the old cases, which are no test of the changes, it grew the metal in 19 of the 24 that did (RPBE in 4, and rev-vdW-DF2 in 2 if every adsorbate crowds every other), and wrongly in 3 of the 11 that didn't. It was off by 78 K (16%; +58 K) in 18 lowest reported temperatures of growth, against 47 K for guessing, and by 267 K (50%; +255 K) in 8 of decomposition, or 126 K (24%; +37 K) with graphite, against 86 K. Temperatures outside 50 to 650 °C count as those ends, and without graphite 9 of the 15 precursors didn't decompose below 650 °C. Most of the processes that grew the metal burn the ligands of Ru, Rh or Ir, and none confirms the model's growth from a chloride, or of a silicide or an aluminide. The model also missed our pass mark on published processes for Co, Cu, Ni, Pt, W and four nitrides, with no silicide or aluminide among them. They were listed beforehand, but the model was then changed after runs on closely related cycles, and a few weren't calculated. In rev-vdW-DF2 it grew the metal in 13 of 15 that did (7 if every adsorbate crowds every other, and 4 in RPBE), though two of those were only a Cu precursor's own decomposition. The count stayed at 13 until more of nitrogen's steps were added, which made it 14, but that came after these results had been seen, so the gain is no test. It grew the metal in just 2 of 12 more that had been set aside as poorer tests. It grew a conducting nitride in 2 of 10 that did, and only from 450 °C. Of 28 that gave an oxide, another nitride or nothing, it wrongly grew the conductor in 11 (4 with that crowding), and nothing in 14. With O₂ or O₃ as the only co-reactant, all 12 processes of Co, Cu, Ni and W really gave oxides, but it gave the metal in 7. It was off by a mean 122 K (23% of the absolute temperature; +89 K with its sign) in 11 lowest reported temperatures of growth, most of all on the nitrides, against 79 K for guessing their median. In 11 temperatures of decomposition, many only bounds and none on Cu or Ni, it was off by 264 K (51%; +264 K), or 135 K (26%; +84 K) with graphite, against 66 K. Those figures count as 650 °C the 2 that didn't grow below that, and the 7 that didn't decompose (1 with graphite)."], "members": [{"member": "Ni(CH2CHCH2)2", "note": "With shared crowding, 448 K. The precursor's carbon has no sink in the model's main runs, so any that stays shuts the face, and limits the growth by assumption. A lack of deposition by the precursor alone, or a window's upper end, is therefore no sign that it's stable. In the other limit, if its carbon can also become graphite with no barrier, which may be too easy, the precursor alone first goes on depositing at 150 °C in rev-vdW-DF2. Only bare C atoms and chains become graphite, so any other fragments can jam the face, and delay that by over 100 K.", "rev-vdW-DF2": 423.0, "r²SCAN+rVV10": 423.0, "optB88-vdW": 423.0, "RPBE": 848.0}, {"member": "Ni(CH2CHCH2)Cp", "note": "No temperature can be given in RPBE. With shared crowding, 598 K. The precursor's carbon has no sink in the model's main runs, so any that stays shuts the face, and limits the growth by assumption. A lack of deposition by the precursor alone, or a window's upper end, is therefore no sign that it's stable. In the other limit, if its carbon can also become graphite with no barrier, which may be too easy, the precursor alone first goes on depositing at 300 °C in rev-vdW-DF2. Only bare C atoms and chains become graphite, so any other fragments can jam the face, and delay that by over 100 K.", "rev-vdW-DF2": 573.0, "r²SCAN+rVV10": 523.0, "optB88-vdW": 573.0}, {"member": "Ni(CO)4", "note": "Perhaps lower in RPBE. With no Hubbard U, rev-vdW-DF2 forms NiO from its elements with a static energy of -1.50 eV, 40% less in size than r²SCAN+rVV10's -2.51, so it may miss an oxide. The precursor's carbon has no sink in the model's main runs, so any that stays shuts the face, and limits the growth by assumption. A lack of deposition by the precursor alone, or a window's upper end, is therefore no sign that it's stable. In the other limit, if its carbon can also become graphite with no barrier, which may be too easy, the precursor alone first goes on depositing at 75 °C in rev-vdW-DF2. Only bare C atoms and chains become graphite, so any other fragments can jam the face, and delay that by over 100 K.", "rev-vdW-DF2": 348.0, "r²SCAN+rVV10": 348.0, "optB88-vdW": 348.0, "RPBE": 323.0}, {"member": "Ni(EtCp)2", "note": "No temperature can be given in RPBE. The precursor's carbon has no sink in the model's main runs, so any that stays shuts the face, and limits the growth by assumption. A lack of deposition by the precursor alone, or a window's upper end, is therefore no sign that it's stable. In the other limit, if its carbon can also become graphite with no barrier, which may be too easy, the precursor alone first goes on depositing at 350 °C in rev-vdW-DF2. Only bare C atoms and chains become graphite, so any other fragments can jam the face, and delay that by over 100 K.", "rev-vdW-DF2": 623.0, "r²SCAN+rVV10": 598.0, "optB88-vdW": 623.0}, {"member": "Ni(Me-amd)2", "note": "No temperature can be given in RPBE. The precursor's carbon has no sink in the model's main runs, so any that stays shuts the face, and limits the growth by assumption. A lack of deposition by the precursor alone, or a window's upper end, is therefore no sign that it's stable. In the other limit, if its carbon can also become graphite with no barrier, which may be too easy, the precursor alone first goes on depositing at 300 °C in rev-vdW-DF2. Only bare C atoms and chains become graphite, so any other fragments can jam the face, and delay that by over 100 K.", "rev-vdW-DF2": 573.0, "r²SCAN+rVV10": 573.0, "optB88-vdW": 573.0}, {"member": "Ni(acac)2", "note": "No temperature can be given in RPBE. With no Hubbard U, rev-vdW-DF2 forms NiO from its elements with a static energy of -1.50 eV, 40% less in size than r²SCAN+rVV10's -2.51, so it may miss an oxide. The precursor's carbon has no sink in the model's main runs, so any that stays shuts the face, and limits the growth by assumption. A lack of deposition by the precursor alone, or a window's upper end, is therefore no sign that it's stable. In the other limit, if its carbon can also become graphite with no barrier, which may be too easy, the precursor alone first goes on depositing at 225 °C in rev-vdW-DF2. Only bare C atoms and chains become graphite, so any other fragments can jam the face, and delay that by over 100 K.", "rev-vdW-DF2": 498.0, "r²SCAN+rVV10": 473.0, "optB88-vdW": 473.0}, {"member": "Ni(dmap)2", "note": "No temperature can be given in RPBE. With shared crowding, 448 K. With no Hubbard U, rev-vdW-DF2 forms NiO from its elements with a static energy of -1.50 eV, 40% less in size than r²SCAN+rVV10's -2.51, so it may miss an oxide. The precursor's carbon has no sink in the model's main runs, so any that stays shuts the face, and limits the growth by assumption. A lack of deposition by the precursor alone, or a window's upper end, is therefore no sign that it's stable. In the other limit, if its carbon can also become graphite with no barrier, which may be too easy, the precursor alone first goes on depositing at 150 °C in rev-vdW-DF2. Only bare C atoms and chains become graphite, so any other fragments can jam the face, and delay that by over 100 K.", "rev-vdW-DF2": 423.0, "r²SCAN+rVV10": 448.0, "optB88-vdW": 423.0}, {"member": "Ni(iPr-dad)2", "note": "No temperature can be given in RPBE. With shared crowding, 498 K. The precursor's carbon has no sink in the model's main runs, so any that stays shuts the face, and limits the growth by assumption. A lack of deposition by the precursor alone, or a window's upper end, is therefore no sign that it's stable. Only bare C atoms and chains become graphite, so any other fragments can jam the face, and delay that by over 100 K.", "rev-vdW-DF2": 473.0, "r²SCAN+rVV10": 498.0, "optB88-vdW": 498.0}, {"member": "Ni(tmeda)Cl2", "note": "With shared crowding, 798 K. The precursor's carbon has no sink in the model's main runs, so any that stays shuts the face, and limits the growth by assumption. A lack of deposition by the precursor alone, or a window's upper end, is therefore no sign that it's stable. In the other limit, if its carbon can also become graphite with no barrier, which may be too easy, the precursor alone first goes on depositing at 500 °C in rev-vdW-DF2. Only bare C atoms and chains become graphite, so any other fragments can jam the face, and delay that by over 100 K. Each functional takes free Ni(tmeda)Cl2 at its own lowest spin, with 0 unpaired electrons in rev-vdW-DF2, but 2 in r²SCAN+rVV10 and 2 in RPBE. On the face they all began from rev-vdW-DF2's spin, so one that favours another may bind it too weakly, by up to several tenths of an eV.", "rev-vdW-DF2": 773.0, "r²SCAN+rVV10": 898.0, "optB88-vdW": 773.0, "RPBE": 598.0}, {"member": "NiCp(NO)", "note": "With shared crowding, 598 K. With no Hubbard U, rev-vdW-DF2 forms NiO from its elements with a static energy of -1.50 eV, 40% less in size than r²SCAN+rVV10's -2.51, so it may miss an oxide. The precursor's carbon has no sink in the model's main runs, so any that stays shuts the face, and limits the growth by assumption. A lack of deposition by the precursor alone, or a window's upper end, is therefore no sign that it's stable. In the other limit, if its carbon can also become graphite with no barrier, which may be too easy, the precursor alone first goes on depositing at 300 °C in rev-vdW-DF2. Only bare C atoms and chains become graphite, so any other fragments can jam the face, and delay that by over 100 K.", "rev-vdW-DF2": 573.0, "r²SCAN+rVV10": 548.0, "optB88-vdW": 598.0, "RPBE": 573.0}, {"member": "NiCp2", "note": "No temperature can be given in RPBE. With shared crowding, 573 K. The precursor's carbon has no sink in the model's main runs, so any that stays shuts the face, and limits the growth by assumption. A lack of deposition by the precursor alone, or a window's upper end, is therefore no sign that it's stable. In the other limit, if its carbon can also become graphite with no barrier, which may be too easy, the precursor alone first goes on depositing at 275 °C in rev-vdW-DF2. Only bare C atoms and chains become graphite, so any other fragments can jam the face, and delay that by over 100 K.", "rev-vdW-DF2": 548.0, "r²SCAN+rVV10": 523.0, "optB88-vdW": 548.0}], "agreement": {"margin": 25.0, "all methods but RPBE": {"on_each_member's_sign": {"agree": 11, "disagree": 0}, "on_each_pair's_order": {"agree": 42, "disagree": 0, "too_close_to_tell": 13}}, "all methods": {"on_each_member's_sign": {"agree": 11, "disagree": 0}, "on_each_pair's_order": {"agree": 39, "disagree": 2, "too_close_to_tell": 14}}, "r²SCAN+rVV10 against rev-vdW-DF2": {"on_each_member's_sign": {"agree": 11, "disagree": 0}, "on_each_pair's_order": {"agree": 43, "disagree": 0, "too_close_to_tell": 12}, "mean_difference": 2.27, "mean_absolute_difference_as_percent_of_the_mean_size": 5.6, "mean_absolute_difference_in_changes_between_members_as_percent_of_their_mean_size": 35.6}, "optB88-vdW against rev-vdW-DF2": {"on_each_member's_sign": {"agree": 11, "disagree": 0}, "on_each_pair's_order": {"agree": 46, "disagree": 0, "too_close_to_tell": 9}, "mean_difference": 2.27, "mean_absolute_difference_as_percent_of_the_mean_size": 1.3, "mean_absolute_difference_in_changes_between_members_as_percent_of_their_mean_size": 9.6}, "RPBE against rev-vdW-DF2": {"on_each_member's_sign": {"agree": 4, "disagree": 0}, "on_each_pair's_order": {"agree": 3, "disagree": 2, "too_close_to_tell": 1}, "mean_difference": 56.2, "mean_absolute_difference_as_percent_of_the_mean_size": 29.5, "mean_absolute_difference_in_changes_between_members_as_percent_of_their_mean_size": 128.1}}}, {"quantity": "the width of the film's window of self-limited growth up to 400 °C, in K (25 for each temperature in it)", "methods_and_checks": ["Our own mean-field simulations of thermal ALD on one face of the film, every 25 °C from 50 to 650 °C, with rate constants from plane-wave DFT: rev-vdW-DF2's structures and vibrations, and each functional's single points. Doses are 10 Pa of the precursor for 2 s and 100 Pa of each co-reactant for 10 s. optB88-vdW is close kin to rev-vdW-DF2, and RPBE has no dispersion, which can give a molecule a false barrier to landing. The model has only the film's own surface and buries free carbon only where a quantity says so, so it can miss the decomposition that ends a real window. It assumes that by-products never return, so that an uphill cycle can run, that a dose of Si or B limits itself, and that just one layer of a compound film can react in a cycle, and mixes freely. It also assumes that H and a co-reactant's own species don't crowd the precursor's, though in DFT's layers they do. Many windows rest on that, so a note gives rev-vdW-DF2's value with shared crowding where it differs. Each cycle has its own list of steps, whose choice can change a carbon-bearing precursor's growth hundreds of times, and decide whether there is any. A full layer can jam, since a step's products need their whole size in it, which can give a false lack of growth. Growth counts as the film's where it's near its composition, the precursor doesn't go on depositing with its residues, and no one foreign solid stays favoured, with over one atom a nm² of its foreign elements on the face, through all the doses (in unlimited growth, the precursor's) of the last cycle, or of most of the last ones where they swing. One usually is after some dose, so a real film may be impure. Growth doesn't count as self-limited where a longer dose of the precursor, or of a co-reactant with Al or Zn, was found to raise the deposit steeply, to several layers. All four functionals put every checked deposition from a halide, a carbonyl or RuO4 too far uphill, by about half of its enthalpy's mean size, so a lack of growth, or etching, may be false even where they agree. This model missed our pass mark against published processes (70% of each outcome right, and temperatures within 50 K, better than guessing their median and 75% in order). So did an earlier version, whose cases guided its changes. It ran at its own doses, on flat faces, and is fitted to no case, but wasn't built blind to any. Growth counted, self-limited or not, at any temperature that the paper tried, unless one foreign solid stayed favoured. The figures are rev-vdW-DF2's. Its new cases are too few for a pass. Of 6 processes that grew the metal, it grew it in 3, but all of those are just old cases with one more dose. In 6 that grew an oxide or a nitride, it grew no metal, but nothing else either. For 7 precursors, its temperatures of decomposition were a mean 219 K from the published ones (42% of the absolute temperature; +162 K with its sign), or 120 K (23%; +40 K) if their carbon can become graphite, against 85 K for guessing their median. Many of the published ones are only upper bounds, and one is disputed. On the old cases, which are no test of the changes, it grew the metal in 19 of the 24 that did (RPBE in 4, and rev-vdW-DF2 in 2 if every adsorbate crowds every other), and wrongly in 3 of the 11 that didn't. It was off by 78 K (16%; +58 K) in 18 lowest reported temperatures of growth, against 47 K for guessing, and by 267 K (50%; +255 K) in 8 of decomposition, or 126 K (24%; +37 K) with graphite, against 86 K. Temperatures outside 50 to 650 °C count as those ends, and without graphite 9 of the 15 precursors didn't decompose below 650 °C. Most of the processes that grew the metal burn the ligands of Ru, Rh or Ir, and none confirms the model's growth from a chloride, or of a silicide or an aluminide. The model also missed our pass mark on published processes for Co, Cu, Ni, Pt, W and four nitrides, with no silicide or aluminide among them. They were listed beforehand, but the model was then changed after runs on closely related cycles, and a few weren't calculated. In rev-vdW-DF2 it grew the metal in 13 of 15 that did (7 if every adsorbate crowds every other, and 4 in RPBE), though two of those were only a Cu precursor's own decomposition. The count stayed at 13 until more of nitrogen's steps were added, which made it 14, but that came after these results had been seen, so the gain is no test. It grew the metal in just 2 of 12 more that had been set aside as poorer tests. It grew a conducting nitride in 2 of 10 that did, and only from 450 °C. Of 28 that gave an oxide, another nitride or nothing, it wrongly grew the conductor in 11 (4 with that crowding), and nothing in 14. With O₂ or O₃ as the only co-reactant, all 12 processes of Co, Cu, Ni and W really gave oxides, but it gave the metal in 7. It was off by a mean 122 K (23% of the absolute temperature; +89 K with its sign) in 11 lowest reported temperatures of growth, most of all on the nitrides, against 79 K for guessing their median. In 11 temperatures of decomposition, many only bounds and none on Cu or Ni, it was off by 264 K (51%; +264 K), or 135 K (26%; +84 K) with graphite, against 66 K. Those figures count as 650 °C the 2 that didn't grow below that, and the 7 that didn't decompose (1 with graphite)."], "members": [{"member": "Ni(CH2CHCH2)2", "note": "With no Hubbard U, rev-vdW-DF2 forms NiO from its elements with a static energy of -1.50 eV, 40% less in size than r²SCAN+rVV10's -2.51, so it may miss an oxide. The precursor's carbon has no sink in the model's main runs, so any that stays shuts the face, and limits the growth by assumption. A lack of deposition by the precursor alone, or a window's upper end, is therefore no sign that it's stable. In the other limit, if its carbon can also become graphite with no barrier, which may be too easy, the precursor alone first goes on depositing at 150 °C in rev-vdW-DF2. Only bare C atoms and chains become graphite, so any other fragments can jam the face, and delay that by over 100 K.", "rev-vdW-DF2": 0.0, "r²SCAN+rVV10": 0.0, "optB88-vdW": 0.0, "RPBE": 0.0}, {"member": "Ni(CH2CHCH2)Cp", "note": "With no Hubbard U, rev-vdW-DF2 forms NiO from its elements with a static energy of -1.50 eV, 40% less in size than r²SCAN+rVV10's -2.51, so it may miss an oxide. The precursor's carbon has no sink in the model's main runs, so any that stays shuts the face, and limits the growth by assumption. A lack of deposition by the precursor alone, or a window's upper end, is therefore no sign that it's stable. In the other limit, if its carbon can also become graphite with no barrier, which may be too easy, the precursor alone first goes on depositing at 300 °C in rev-vdW-DF2. Only bare C atoms and chains become graphite, so any other fragments can jam the face, and delay that by over 100 K. ", "rev-vdW-DF2": 0.0, "r²SCAN+rVV10": 0.0, "optB88-vdW": 0.0, "RPBE": 0.0}, {"member": "Ni(CO)4", "note": "With no Hubbard U, rev-vdW-DF2 forms NiO from its elements with a static energy of -1.50 eV, 40% less in size than r²SCAN+rVV10's -2.51, so it may miss an oxide. The precursor's carbon has no sink in the model's main runs, so any that stays shuts the face, and limits the growth by assumption. A lack of deposition by the precursor alone, or a window's upper end, is therefore no sign that it's stable. In the other limit, if its carbon can also become graphite with no barrier, which may be too easy, the precursor alone first goes on depositing at 75 °C in rev-vdW-DF2. Only bare C atoms and chains become graphite, so any other fragments can jam the face, and delay that by over 100 K.", "rev-vdW-DF2": 0.0, "r²SCAN+rVV10": 0.0, "optB88-vdW": 0.0, "RPBE": 0.0}, {"member": "Ni(EtCp)2", "note": "With no Hubbard U, rev-vdW-DF2 forms NiO from its elements with a static energy of -1.50 eV, 40% less in size than r²SCAN+rVV10's -2.51, so it may miss an oxide. The precursor's carbon has no sink in the model's main runs, so any that stays shuts the face, and limits the growth by assumption. A lack of deposition by the precursor alone, or a window's upper end, is therefore no sign that it's stable. In the other limit, if its carbon can also become graphite with no barrier, which may be too easy, the precursor alone first goes on depositing at 350 °C in rev-vdW-DF2. Only bare C atoms and chains become graphite, so any other fragments can jam the face, and delay that by over 100 K.", "rev-vdW-DF2": 0.0, "r²SCAN+rVV10": 0.0, "optB88-vdW": 0.0, "RPBE": 0.0}, {"member": "Ni(Me-amd)2", "note": "With no Hubbard U, rev-vdW-DF2 forms NiO from its elements with a static energy of -1.50 eV, 40% less in size than r²SCAN+rVV10's -2.51, so it may miss an oxide. The precursor's carbon has no sink in the model's main runs, so any that stays shuts the face, and limits the growth by assumption. A lack of deposition by the precursor alone, or a window's upper end, is therefore no sign that it's stable. In the other limit, if its carbon can also become graphite with no barrier, which may be too easy, the precursor alone first goes on depositing at 300 °C in rev-vdW-DF2. Only bare C atoms and chains become graphite, so any other fragments can jam the face, and delay that by over 100 K.", "rev-vdW-DF2": 0.0, "r²SCAN+rVV10": 0.0, "optB88-vdW": 0.0, "RPBE": 0.0}, {"member": "Ni(acac)2", "note": "With no Hubbard U, rev-vdW-DF2 forms NiO from its elements with a static energy of -1.50 eV, 40% less in size than r²SCAN+rVV10's -2.51, so it may miss an oxide. The precursor's carbon has no sink in the model's main runs, so any that stays shuts the face, and limits the growth by assumption. A lack of deposition by the precursor alone, or a window's upper end, is therefore no sign that it's stable. In the other limit, if its carbon can also become graphite with no barrier, which may be too easy, the precursor alone first goes on depositing at 225 °C in rev-vdW-DF2. Only bare C atoms and chains become graphite, so any other fragments can jam the face, and delay that by over 100 K.", "rev-vdW-DF2": 0.0, "r²SCAN+rVV10": 0.0, "optB88-vdW": 0.0, "RPBE": 0.0}, {"member": "Ni(dmap)2", "note": "With no Hubbard U, rev-vdW-DF2 forms NiO from its elements with a static energy of -1.50 eV, 40% less in size than r²SCAN+rVV10's -2.51, so it may miss an oxide. The precursor's carbon has no sink in the model's main runs, so any that stays shuts the face, and limits the growth by assumption. A lack of deposition by the precursor alone, or a window's upper end, is therefore no sign that it's stable. In the other limit, if its carbon can also become graphite with no barrier, which may be too easy, the precursor alone first goes on depositing at 150 °C in rev-vdW-DF2. Only bare C atoms and chains become graphite, so any other fragments can jam the face, and delay that by over 100 K.", "rev-vdW-DF2": 0.0, "r²SCAN+rVV10": 0.0, "optB88-vdW": 0.0, "RPBE": 0.0}, {"member": "Ni(iPr-dad)2", "note": "With no Hubbard U, rev-vdW-DF2 forms NiO from its elements with a static energy of -1.50 eV, 40% less in size than r²SCAN+rVV10's -2.51, so it may miss an oxide. The precursor's carbon has no sink in the model's main runs, so any that stays shuts the face, and limits the growth by assumption. A lack of deposition by the precursor alone, or a window's upper end, is therefore no sign that it's stable. Only bare C atoms and chains become graphite, so any other fragments can jam the face, and delay that by over 100 K.", "rev-vdW-DF2": 0.0, "r²SCAN+rVV10": 0.0, "optB88-vdW": 0.0, "RPBE": 0.0}, {"member": "Ni(tmeda)Cl2", "note": "With shared crowding, 100 K. At 300 °C rev-vdW-DF2 favours solid C after HCHO, by 0.85 eV an atom. The model keeps such atoms on top, for another dose to remove, so a real film may be less pure, or that solid. With no Hubbard U, rev-vdW-DF2 forms NiO from its elements with a static energy of -1.50 eV, 40% less in size than r²SCAN+rVV10's -2.51, so it may miss an oxide. The precursor's carbon has no sink in the model's main runs, so any that stays shuts the face, and limits the growth by assumption. A lack of deposition by the precursor alone, or a window's upper end, is therefore no sign that it's stable. In the other limit, if its carbon can also become graphite with no barrier, which may be too easy, the precursor alone first goes on depositing at 500 °C in rev-vdW-DF2. Only bare C atoms and chains become graphite, so any other fragments can jam the face, and delay that by over 100 K. Each functional takes free Ni(tmeda)Cl2 at its own lowest spin, with 0 unpaired electrons in rev-vdW-DF2, but 2 in r²SCAN+rVV10 and 2 in RPBE. On the face they all began from rev-vdW-DF2's spin, so one that favours another may bind it too weakly, by up to several tenths of an eV.", "rev-vdW-DF2": 175.0, "r²SCAN+rVV10": 125.0, "RPBE": 0.0}, {"member": "NiCl2", "note": "With shared crowding, 100 K. At 300 °C rev-vdW-DF2 favours solid NiCl2 after NiCl2, by 0.05 eV an atom; and C after HCHO, by 0.75 eV an atom. The model keeps such atoms on top, for another dose to remove, so a real film may be less pure, or that solid. For this halide the functionals may err downhill. rev-vdW-DF2's enthalpy of NiCl2(g) → Ni(s) + Cl2(g) at 25 °C is 0.29 eV, 63% under CCSD(T)'s 0.78 (which uses the metal's measured sublimation), and optB88-vdW's is near it. So their growth, above all by the precursor alone, may be false or begin too cold. With no Hubbard U, rev-vdW-DF2 forms NiO from its elements with a static energy of -1.50 eV, 40% less in size than r²SCAN+rVV10's -2.51, so it may miss an oxide. In rev-vdW-DF2 NiCl2's dose is over 10,000 times its vapour pressure at 50 to 275 °C, so it would probably just condense there. The model doesn't let it, so any growth there may be false.", "r²SCAN+rVV10": 125.0, "RPBE": 175.0}, {"member": "NiCp(NO)", "note": "With no Hubbard U, rev-vdW-DF2 forms NiO from its elements with a static energy of -1.50 eV, 40% less in size than r²SCAN+rVV10's -2.51, so it may miss an oxide. The precursor's carbon has no sink in the model's main runs, so any that stays shuts the face, and limits the growth by assumption. A lack of deposition by the precursor alone, or a window's upper end, is therefore no sign that it's stable. In the other limit, if its carbon can also become graphite with no barrier, which may be too easy, the precursor alone first goes on depositing at 300 °C in rev-vdW-DF2. Only bare C atoms and chains become graphite, so any other fragments can jam the face, and delay that by over 100 K. ", "rev-vdW-DF2": 0.0, "r²SCAN+rVV10": 0.0, "optB88-vdW": 0.0, "RPBE": 25.0}, {"member": "NiCp2", "note": "With no Hubbard U, rev-vdW-DF2 forms NiO from its elements with a static energy of -1.50 eV, 40% less in size than r²SCAN+rVV10's -2.51, so it may miss an oxide. The precursor's carbon has no sink in the model's main runs, so any that stays shuts the face, and limits the growth by assumption. A lack of deposition by the precursor alone, or a window's upper end, is therefore no sign that it's stable. In the other limit, if its carbon can also become graphite with no barrier, which may be too easy, the precursor alone first goes on depositing at 275 °C in rev-vdW-DF2. Only bare C atoms and chains become graphite, so any other fragments can jam the face, and delay that by over 100 K.", "rev-vdW-DF2": 0.0, "r²SCAN+rVV10": 0.0, "optB88-vdW": 0.0, "RPBE": 0.0}]}]}